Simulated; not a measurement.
{"property": "segregation of a dopant, solute or vacancy to a planar fault", "host": "Ag", "host_structure": "fcc", "fault": "intrinsic stacking fault on (1 1 1)", "guest": "interstitial O", "series": ["Interstitials at the intrinsic stacking fault on (1 1 1) in fcc Ag"], "definition": "A segregation energy is that of the cell with the guest at a site, less that with it at the reference, 11.9 Å from the fault's middle. A negative one means that the fault binds the guest.", "method": "r²SCAN in VASP 6.6.1, with plane waves and PAW, in a fixed periodic cell of 132 sites, in which the faults lie 26 Å apart and the guest 10.1 Å from its images. The learned potential PET-MAD, which knows no charge, relaxed 11 starts, in the empty spheres near the fault and far from it. r²SCAN relaxed every atom from 6 starts, among them the potential's lowest forms, with no shake to break a start's symmetry. It took the PAW files Ag and O, and our own optimiser moved the atoms. Any Bader charges are critic2's, on VASP's grid, and any moments are within the PAW spheres. The plane waves had a cutoff of 500 eV, with Gaussian smearing of 0.2 eV, and energies are taken to zero width. It was relaxed on 4×4×1 k-points, and its energy is on 6×6×2. Each final structure was run with and without spin, on the coarser mesh, and the lower state kept. PBEsol and RPBE repeated the main sites as single points on r²SCAN's structures, at 500 and 500 eV. The structures were scaled by 0.987 for PBEsol and 1.026 for RPBE, which brings the pure host to that functional's own volume. There is no spin–orbit coupling, and no vibration or temperature. Neighbours are listed out to 3.54 Å, or to 1.22 times the nearest one's distance if that is more. The clean fault's and the perfect crystal's values are from smaller cells, with their own meshes and cutoffs.", "known_errors": "These segregation energies haven't been checked against measurements. Wider or longer cells, or denser k-meshes, moved the energies of ten substitutional solutes in nonmagnetic elemental metals by 0.005 eV (5%) on average, and at most by 0.02. Larger cells weren't tried in compounds. A search with three times the starts and no symmetry changed one of 13 cases drawn at random, none of them an interstitial, by over 0.01 eV. That was Ni in TiN, by 0.06, which can leave its site in several directions. A metal's expansion is an estimate, corrected by the finer mesh's stress and a guessed stiffness, and can differ by 0.05 Å from its relaxed structure's. Any checks and tests that are quoted were made in another program, our DFT code, on like cells. On six nonmagnetic solutes in metals, the two programs' segregation energies differed on average by 0.005 eV (6%) in r²SCAN, and 0.006 (9%) in PBEsol and RPBE.", "segregation_energy_on_the_lowest_site_found_in_the_fault's_own_layers_eV": {"r2SCAN": -0.18, "PBEsol": -0.208, "RPBE": -0.142}, "agreement": "The methods agree on the sign. They span 0.066, or 37% of their mean size.", "sites": [{"height_ang": 0.0, "segregation_energy_eV": {"r2SCAN": -0.18, "PBEsol": -0.208, "RPBE": -0.142}, "r2SCAN": {"neighbours_ang": "6 Ag at 2.251", "bader_charge_e": -1.0, "segregation_on_the_coarser_mesh_eV": -0.176}}, {"height_ang": 2.31, "segregation_energy_eV": {"r2SCAN": -0.1}, "r2SCAN": {"neighbours_ang": "3 Ag at 2.231, 3 Ag at 2.269, 3 Ag at 3.532", "bader_charge_e": -1.0, "segregation_on_the_coarser_mesh_eV": -0.094}}, {"height_ang": 2.93, "segregation_energy_eV": {"r2SCAN": 0.379}, "r2SCAN": {"neighbours_ang": "1 Ag at 2.111, 3 Ag at 2.117, 3 Ag at 3.385, 6 Ag at 3.407, 3 Ag at 3.485", "bader_charge_e": -1.0, "segregation_on_the_coarser_mesh_eV": 0.373}}, {"height_ang": 4.75, "segregation_energy_eV": {"r2SCAN": -0.004}, "r2SCAN": {"neighbours_ang": "6 Ag at 2.247", "bader_charge_e": -1.0, "segregation_on_the_coarser_mesh_eV": -0.002}}, {"height_ang": -11.87, "role": "the reference", "stands_at_eV": 0.0, "r2SCAN": {"neighbours_ang": "6 Ag at 2.248", "bader_charge_e": -1.0}}, {"height_ang": -12.42, "segregation_energy_eV": {"r2SCAN": 0.404}, "r2SCAN": {"neighbours_ang": "4 Ag at 2.116, 3 Ag at 3.390, 6 Ag at 3.402, 3 Ag at 3.487", "bader_charge_e": -1.0, "segregation_on_the_coarser_mesh_eV": 0.39}}], "relaxation_volume_at_the_reference_from_the_cell's_pressure_r2SCAN_ang3": 13.5, "clean_fault_r2SCAN": {"energy_mJ_per_m2": 19.3, "expansion_along_the_normal_ang": 0.02, "volume_for_each_site_ang3": 17.33}, "perfect_crystal_r2SCAN": {"space_group": "Fm-3m (225)", "unstrained_cell_to_which_the_indices_refer": {"a_ang": 4.106, "b_ang": 4.106, "c_ang": 4.106, "alpha": 90.0, "beta": 90.0, "gamma": 90.0}, "bulk_modulus_at_fixed_shape_and_sites_GPa": 103}, "structures_r2SCAN": {"about": "The atoms are those nearest the guest, in Å from it, with z along the fault's normal.", "cell_ang": [[8.711, -5.029, 0.0], [0.0, 10.058, 0.0], [0.0, 0.0, 26.105]], "at_a_height_of_0.0_ang": ["O 0.000 0.000 0.000", "Ag 0.000 -1.828 -1.314", "Ag 1.583 -0.914 1.314", "Ag 1.583 0.914 -1.314", "Ag -1.583 -0.914 1.314", "Ag -1.583 0.914 -1.314", "Ag 0.000 1.828 1.314", "Ag 2.903 1.676 1.198", "Ag 2.903 -1.676 -1.198", "Ag 0.000 -3.352 1.198", "Ag 0.000 3.352 -1.198", "Ag -2.903 1.676 1.198", "Ag -2.903 -1.676 -1.198", "Ag 1.455 -0.840 -3.607", "Ag 0.000 -1.680 3.607", "Ag 1.455 0.840 3.607", "Ag -1.455 -0.840 -3.607", "Ag 0.000 1.680 -3.607", "Ag -1.455 0.840 3.607", "Ag -2.922 3.373 -1.197", "Ag -1.460 4.217 1.197", "Ag 1.460 -4.217 -1.197", "Ag 2.922 -3.373 1.197", "Ag 2.929 1.691 -3.610", "Ag 2.929 -1.691 3.610", "Ag 0.000 -3.382 -3.610", "Ag 0.000 3.382 3.610", "Ag -2.929 1.691 -3.610", "Ag -2.929 -1.691 3.610"], "at_the_reference": ["O 0.000 0.000 0.000", "Ag 1.581 0.913 1.310", "Ag 0.000 -1.826 1.310", "Ag -1.581 0.913 1.310", "Ag -1.581 -0.913 -1.311", "Ag 0.000 1.826 -1.311", "Ag 1.581 -0.913 -1.311", "Ag -2.906 -1.678 1.196", "Ag 2.906 -1.678 1.196", "Ag 0.000 3.355 1.196", "Ag 2.905 1.677 -1.199", "Ag 0.000 -3.355 -1.199", "Ag -2.905 1.677 -1.199", "Ag 0.000 0.000 3.594", "Ag 0.000 0.000 -3.596", "Ag 1.462 -4.214 1.194", "Ag -2.918 3.373 1.194", "Ag -1.462 4.214 -1.197", "Ag 2.919 -3.373 -1.197", "Ag 1.451 2.534 3.600", "Ag 2.920 -0.010 3.600", "Ag -1.469 -2.524 3.600", "Ag 1.469 -2.524 3.600", "Ag -2.920 -0.010 3.600", "Ag -1.451 2.534 3.600", "Ag 1.468 2.524 -3.602", "Ag 2.920 0.010 -3.602", "Ag -1.452 -2.533 -3.602", "Ag 1.452 -2.533 -3.602", "Ag -2.920 0.010 -3.602"]}, "run_times": ["r²SCAN relaxation of the perfect crystal, in VASP (1 atoms): 360 s on 16 vCPUs (AMD EPYC).", "r²SCAN relaxation of a fault, with single points of it and of the perfect crystal, in VASP (11 atoms): 1,872 s on 32 vCPUs (AMD EPYC).", "a search of a guest's sites and forms on the learned potential PET-MAD (132 atoms): 63 s on 16 vCPUs (AMD EPYC).", "r²SCAN runs of the wide cell without a guest, in VASP, 2 runs (132 atoms): 8,192 to 11,358 s each on 32 vCPUs (AMD EPYC, Intel Xeon).", "r²SCAN relaxation and single point of a guest at one site, in VASP, 6 runs (133 atoms): 10,768 to 26,397 s each on 32 vCPUs (AMD EPYC, Intel Xeon).", "PBEsol search for the perfect crystal's volume, in VASP (1 atoms): 79 s on 16 vCPUs (AMD EPYC).", "PBEsol single points on r²SCAN's structures, in VASP, 2 runs (133 atoms): 3,915 to 5,099 s each on 32 vCPUs (AMD EPYC, Intel Xeon).", "RPBE search for the perfect crystal's volume, in VASP (1 atoms): 108 s on 16 vCPUs (AMD EPYC).", "RPBE single points on r²SCAN's structures, in VASP, 2 runs (133 atoms): 7,129 to 7,443 s each on 32 vCPUs (AMD EPYC, Intel Xeon)."]}